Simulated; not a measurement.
{"formula": "K4BeO3", "space_group": "P-1", "property": "band gap", "method": {"name": "HSE06, without phonons or spin–orbit coupling, but for the values that name the coupling", "program": "dft", "known_error": "In our tests on 150 semiconductors to which it gave 1 to 4 eV, HSE06 missed the measured gap by 0.3 eV on average, and was up to about 1 eV too narrow in ionic ones."}, "notes": ["HSE06's band edges were sought on its k-mesh, at points where the ground state's bands lie at or near their edges, and where its own levels pointed to a narrower gap. So a place that symmetry doesn't fix is usually taken from those bands, and is only rough.", "Coordinates of k are in the reciprocal axes of the conventional cell."], "structure": {"cell": {"a": 6.316, "b": 6.348, "c": 8.274, "alpha": 70.65, "beta": 78.26, "gamma": 64.83}, "sites": [["K", "2i", 0.1394, 0.2957, 0.1364], ["K", "2i", 0.2614, 0.9664, 0.6071], ["K", "2i", 0.2808, 0.5565, 0.4011], ["K", "2i", 0.2996, 0.8015, 0.0033], ["Be", "2i", 0.3113, 0.3034, 0.7663], ["O", "2i", 0.0699, 0.2751, 0.7963], ["O", "2i", 0.3266, 0.5256, 0.8009], ["O", "2i", 0.4617, 0.8868, 0.303]], "relaxed_in": "r²SCAN", "starting_structure": "a guess, made by putting other elements into another crystal's structure, and relaxing or resizing it with learned potentials"}, "values": {"band_gap_eV": 3.49, "gap_type": "indirect", "valence_top_at": "near k = (0.39, 0.37, 0.33)", "conduction_bottom_at": "Γ", "least_direct_gap_eV": 3.52, "least_direct_gap_at": "Γ", "band_gap_with_spin_orbit_eV": 3.49}, "ground_state": {"method": "r²SCAN", "program": "dft", "energy_above_hull_meV_per_atom": 0, "band_gap_eV": 2.57, "magnetic_order": "none"}, "notes_on_the_results": {"notes": ["Spin–orbit coupling doesn't change the gap in r²SCAN on this structure, and so is taken not to change HSE06's."]}, "run_times": {"this_property": ["HSE06 single point with band energies (16 atoms, 32 k-points, bands at 1 k-point): 35 s on 16 vCPUs (Intel Xeon).", "r²SCAN+SOC single point with band energies (16 atoms, 32 k-points, with a search for the band edges over many further k-points): 10 s on 16 vCPUs (AMD EPYC).", "Together these used 12 vCPU-minutes.", "Of these, the runs added for a study of the band edges with spin–orbit coupling (methods run: r²SCAN+SOC) used 2.7 vCPU-minutes.", "A calculation may also rest on runs that weren't added for it."]}}